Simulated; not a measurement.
{"formula": "Fr2MgTe2", "space_group": "Ibam", "property": "effective masses", "method": {"name": "r²SCAN+rVV10 without spin–orbit coupling or phonons, as the bare bands' conductivity masses, averaged over each edge's carriers at 300 K", "program": "The DFT code and BoltzTraP2 26.3.1", "known_error": "In our tests against HSE06 with spin–orbit coupling, r²SCAN's mean masses were 8% off for the electrons of 12 semiconductors and 13% off for the holes of nine, which were mostly too light."}, "notes": ["A carrier's mass is the harmonic mean over directions.", "The distance to the next band is the least at one k-point, among the states within 0.1 eV of the edge.", "Spin–orbit coupling on its heavy atoms can change the masses markedly.", "Coordinates of k are in the reciprocal axes of the conventional cell.", "The remaining notes are on the crystal's structure and ground state.", "Nearly all the compounds of Fr from which the hull is built are copies of like elements' compounds, so a missing competing phase is likelier than usual.", "The gap in r²SCAN+rVV10 is typically 20 to 30% too narrow, by our tests."], "structure": {"cell": {"a": 8.09, "b": 15.538, "c": 7.296}, "sites": [["Fr", "8j", 0.1646, 0.3524, 0], ["Mg", "4a", 0, 0, 0.25], ["Te", "8j", 0.1836, 0.0999, 0]], "relaxed_in": "r²SCAN+rVV10", "starting_structure": "a guess, made by putting other elements into another crystal's structure, with its cell estimated from like compounds, by learned potentials and a fit to DFT's volumes"}, "values": {"electron_mass_mₑ": 0.23, "electron_masses_by_direction_mₑ": {"along c": 0.22, "along a": 0.22, "along b": 0.24}, "electron_density_of_states_mass_mₑ": 0.22, "effective_density_of_conduction_states_at_300_K_per_cm3": 2.6e+18, "conduction_bottom_at": "Γ", "distance_to_the_next_conduction_band_eV": 1.04, "hole_mass_mₑ": 1.4, "hole_masses_by_direction_mₑ": {"along b": 1.1, "along c": 1.2, "along a": 2.2}, "hole_density_of_states_mass_mₑ": 1.3, "effective_density_of_valence_states_at_300_K_per_cm3": 3.7e+19, "valence_top_at": "zone-boundary point k = (0, 1, 0)", "distance_to_the_next_valence_band_eV": 0.13}, "ground_state": {"method": "r²SCAN+rVV10", "program": "dft", "energy_above_hull_meV_per_atom": 0, "magnetic_order": "none"}, "run_times": {"this_property": ["r²SCAN+rVV10 single point with band energies, 6 runs (10 atoms, 24 k-points): from 19 s (bands at 30 k-points) to 1.8 min (bands at 320 k-points) on 16 vCPUs (Intel Xeon), summing to 5.4 min.", "BoltzTraP2, band interpolation and Boltzmann transport (10 atoms, 5 bands, 416 irreducible k-points): 13 s on 4 vCPUs (AMD EPYC).", "Together these used 87 vCPU-minutes."]}}